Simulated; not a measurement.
{"formula": "W3NiP4", "space_group": "Pm", "property": "plasma frequency and Fermi velocity", "method": {"name": "r²SCAN", "program": "The DFT code and BoltzTraP2 26.3.1", "known_error": "In our tests on 28 metals, its plasma frequencies missed the measured ones by 13% in the median and were mostly too high, most of all in the magnets Fe and FeSn, at 1.7 and 2.6 times the measured."}, "notes": ["BoltzTraP2 interpolated the bands from 1271 irreducible k-points. The sums over the Fermi surface are at 300 K, without spin–orbit coupling. The plasma frequency is Drude's, unscreened. All electrons are taken to have one mean free path λ, which isn't calculated. Correlations that make electrons heavier are left out."], "values": {"plasma_frequency_eV": 2.5, "rms_fermi_velocity_1e5_m_per_s": 2.35, "resistivity_times_mean_free_path_1e-16_ohm_m2": 20.2, "lowest_plasma_frequency_eV": 2.07, "highest_plasma_frequency_eV": 2.95, "resistivity_times_mean_free_path_along_best_axis_1e-16_ohm_m2": 15.1, "resistivity_times_mean_free_path_along_worst_axis_1e-16_ohm_m2": 26.9}, "structure": {"cell": {"a": 5.66, "b": 3.24, "c": 6.141, "beta": 90.09}, "sites": [["W", "1a", 0, 0, 0], ["W", "1a", 0.4924, 0, 0.8955], ["W", "1b", 0.0172, 0.5, 0.3818], ["Ni", "1b", 0.5181, 0.5, 0.494], ["P", "1a", 0.3227, 0, 0.2751], ["P", "1a", 0.7979, 0, 0.6227], ["P", "1b", 0.1955, 0.5, 0.7509], ["P", "1b", 0.6959, 0.5, 0.1248]], "relaxed_in": "r²SCAN", "starting_structure": "a guess, made by putting other elements into another crystal's structure, and relaxing or resizing it with learned potentials"}, "ground_state": {"method": "r²SCAN", "program": "dft", "energy_above_hull_meV_per_atom": 103, "magnetic_order": "none"}, "notes_on_the_results": {"notes": ["The plasma frequency is 2.95 eV at 21° from the normal to the bc plane, 2.40 along b and 2.07 at 21° from c, with a root mean square of 2.50. On their own k-mesh, these sums have 0.61 states per eV and atom at the Fermi level.", "The resistivity times λ is 15.1 × 10⁻¹⁶ Ω m² at 18° from the normal to the bc plane, 22.2 along b and 26.9 at 18° from c, with a harmonic mean of 20.2."]}, "run_times": {"this_property": ["r²SCAN single point with band energies, 5 runs (8 atoms, 400 k-points): from 12 s (bands at 186 k-points) to 19 s (bands at 1,271 k-points) on 16 vCPUs (AMD EPYC), summing to 74 s.", "BoltzTraP2, band interpolation and Boltzmann transport, 3 runs (8 atoms, 5 bands): from 3 s (186 irreducible k-points) to 9 s (1,271 irreducible k-points) on 4 vCPUs (AMD EPYC), summing to 17 s.", "Together these used 21 vCPU-minutes."]}}